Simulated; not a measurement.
{"series": "Thermal ALD from Rh(acac)(CO)2 and H2O", "what_changes": "the film or its face", "about": "These values are gathered from the members' own records, and the series may have further members that aren't given here. A pair of members is compared in the methods that have both. The methods disagree on it if two put it in opposite orders, each by more than any stated margin, and it's otherwise too close to tell if one is within that margin. Signs are counted likewise. A percentage is null where the mean size is within the margin. Agreement between methods doesn't show that they're right.", "quantities": [{"quantity": "the lowest temperature at which the film grows, limited or not, in K", "methods_and_checks": ["Our own mean-field simulations of thermal ALD on one face of the film, every 25 °C from 50 to 650 °C, with rate constants from plane-wave DFT: rev-vdW-DF2's structures and vibrations, and each functional's single points. Doses are 10 Pa of the precursor for 2 s and 100 Pa of each co-reactant for 10 s. optB88-vdW is close kin to rev-vdW-DF2, and RPBE has no dispersion, which can give a molecule a false barrier to landing. The model has only the film's own surface and buries free carbon only where a quantity says so, so it can miss the decomposition that ends a real window. It assumes that by-products never return, so that an uphill cycle can run, that a dose of Si or B limits itself, and that just one layer of a compound film can react in a cycle, and mixes freely. It also assumes that H and a co-reactant's own species don't crowd the precursor's, though in DFT's layers they do. Many windows rest on that, so a note gives rev-vdW-DF2's value with shared crowding where it differs. Each cycle has its own list of steps, whose choice can change a carbon-bearing precursor's growth hundreds of times, and decide whether there is any. A full layer can jam, since a step's products need their whole size in it, which can give a false lack of growth. Growth can be very sensitive to those sizes: making one residue 7% smaller cut one cycle's a hundredfold, and giving fragments that differ only in H their own sizes, in place of one, moved some onsets by over 200 K, in several functionals alike. Growth counts as the film's where it's near its composition, the precursor doesn't go on depositing with its residues, and no one foreign solid stays favoured, with over one atom a nm² of its foreign elements on the face, through all the doses (in unlimited growth, the precursor's) of the last cycle, or of most of the last ones where they swing. One usually is after some dose, so a real film may be impure. Growth doesn't count as self-limited where a longer dose of the precursor, or of a co-reactant with Al or Zn, was found to raise the deposit steeply, to several layers. All four functionals put every checked deposition from a halide, a carbonyl or RuO4 too far uphill, by about half of its enthalpy's mean size, so a lack of growth, or etching, may be false even where they agree. This model missed our pass mark against published processes (70% of each outcome right, and temperatures within 50 K, better than guessing their median and 75% in order). So did an earlier version, whose cases guided its changes. It ran at its own doses, on flat faces, and is fitted to no case, but wasn't built blind to any. Growth counted, self-limited or not, at any temperature that the paper tried, unless one foreign solid stayed favoured. The figures are rev-vdW-DF2's. Its new cases are too few for a pass. Of 6 processes that grew the metal, it grew it in 3, but all of those are just old cases with one more dose. In 6 that grew an oxide or a nitride, it grew no metal, but nothing else either. For 7 precursors, its temperatures of decomposition were a mean 219 K from the published ones (42% of the absolute temperature; +162 K with its sign), or 120 K (23%; +40 K) if their carbon can become graphite, against 85 K for guessing their median. Many of the published ones are only upper bounds, and one is disputed. On the old cases, which are no test of the changes, it grew the metal in 19 of the 24 that did (RPBE in 4, and rev-vdW-DF2 in 2 if every adsorbate crowds every other), and wrongly in 3 of the 11 that didn't. It was off by 78 K (16%; +58 K) in 18 lowest reported temperatures of growth, against 47 K for guessing, and by 267 K (50%; +255 K) in 8 of decomposition, or 126 K (24%; +37 K) with graphite, against 86 K. Temperatures outside 50 to 650 °C count as those ends, and without graphite 9 of the 15 precursors didn't decompose below 650 °C. Most of the processes that grew the metal burn the ligands of Ru, Rh or Ir, and none confirms the model's growth from a chloride, or of a silicide or an aluminide. The model also missed our pass mark on published processes for Co, Cu, Ni, Pt, W and four nitrides, with no silicide or aluminide among them. They were listed beforehand, but the model was then changed after runs on closely related cycles, and a few weren't calculated. In rev-vdW-DF2 it grew the metal in 13 of 15 that did (7 if every adsorbate crowds every other, and 4 in RPBE), though two of those were only a Cu precursor's own decomposition. The count stayed at 13 until more of nitrogen's steps were added, which made it 14, but that came after these results had been seen, so the gain is no test. It grew the metal in just 2 of 12 more that had been set aside as poorer tests. It grew a conducting nitride in 2 of 10 that did, and only from 450 °C. Of 28 that gave an oxide, another nitride or nothing, it wrongly grew the conductor in 11 (4 with that crowding), and nothing in 14. With O₂ or O₃ as the only co-reactant, all 12 processes of Co, Cu, Ni and W really gave oxides, but it gave the metal in 7. It was off by a mean 122 K (23% of the absolute temperature; +89 K with its sign) in 11 lowest reported temperatures of growth, most of all on the nitrides, against 79 K for guessing their median. In 11 temperatures of decomposition, many only bounds and none on Cu or Ni, it was off by 264 K (51%; +264 K), or 135 K (26%; +84 K) with graphite, against 66 K. Those figures count as 650 °C the 2 that didn't grow below that, and the 7 that didn't decompose (1 with graphite)."], "members": [{"member": "Rh(100)", "note": "With shared crowding, 698 K. The cycles already deposit from 448 K in rev-vdW-DF2 (solid C), 473 K in r²SCAN+rVV10 (solid C), 423 K in optB88-vdW (solid C) and 523 K in RPBE (solid C), and only the favouring of that solid keeps this from counting. How much of it would form wasn't calculated. At 325 °C rev-vdW-DF2 favours solid C after Rh(acac)(CO)2, by 0.77 eV an atom. The model keeps such atoms on top, for another dose to remove, so a real film may be less pure, or that solid. The precursor's carbon has no sink in the model's main runs, so any that stays shuts the face, and limits the growth by assumption. A lack of deposition by the precursor alone, or a window's upper end, is therefore no sign that it's stable. In the other limit, if its carbon can also become graphite with no barrier, which may be too easy, the precursor alone first goes on depositing at 125 °C in rev-vdW-DF2. Only bare C atoms and chains become graphite, so any other fragments can jam the face, and delay that by over 100 K. Near or below the simulated amounts of C* and O*, DFT's layers rebuild the face or react, so their saturation is unsure, and a real face may go on reacting.", "rev-vdW-DF2": 498.0, "r²SCAN+rVV10": 523.0, "optB88-vdW": 473.0, "RPBE": 548.0}, {"member": "Rh(111)", "note": "None up to 923 K in optB88-vdW. With shared crowding, none. The cycles already deposit from 473 K in rev-vdW-DF2 (solid C), 498 K in r²SCAN+rVV10 (solid C), 473 K in optB88-vdW (solid C) and 573 K in RPBE (solid C), and only the favouring of that solid keeps this from counting. How much of it would form wasn't calculated. At 275 °C rev-vdW-DF2 favours solid C after Rh(acac)(CO)2, by 1.16 eV an atom. The model keeps such atoms on top, for another dose to remove, so a real film may be less pure, or that solid. The precursor's carbon has no sink in the model's main runs, so any that stays shuts the face, and limits the growth by assumption. A lack of deposition by the precursor alone, or a window's upper end, is therefore no sign that it's stable. In the other limit, if its carbon can also become graphite with no barrier, which may be too easy, the precursor alone first goes on depositing at 150 °C in rev-vdW-DF2. Only bare C atoms and chains become graphite, so any other fragments can jam the face, and delay that by over 100 K. ", "rev-vdW-DF2": 548.0, "r²SCAN+rVV10": 598.0, "RPBE": 623.0}, {"member": "Rh(211)", "note": "With shared crowding, 848 K. The cycles already deposit from 373 K in rev-vdW-DF2 (solid C), 398 K in r²SCAN+rVV10 (solid C), 373 K in optB88-vdW (solid C) and 398 K in RPBE (solid C), and only the favouring of that solid keeps this from counting. How much of it would form wasn't calculated. At 275 °C rev-vdW-DF2 favours solid C after Rh(acac)(CO)2, by 1.05 eV an atom. The model keeps such atoms on top, for another dose to remove, so a real film may be less pure, or that solid. In the model all sites are alike, and each fragment and top has the best place that was found, so on this face every site can act as the step's edge, and the terraces have no paths of their own. As the precursor lands, a ligand already lets go of much of its hold on the metal, so its binding includes that, and its first barriers aren't those of the whole molecule. Whether a search finds such a form is partly chance, and can make similar precursors' binding differ by over 2 eV. The precursor's carbon has no sink in the model's main runs, so any that stays shuts the face, and limits the growth by assumption. A lack of deposition by the precursor alone, or a window's upper end, is therefore no sign that it's stable. In the other limit, if its carbon can also become graphite with no barrier, which may be too easy, the precursor alone first goes on depositing at 125 °C in rev-vdW-DF2. Only bare C atoms and chains become graphite, so any other fragments can jam the face, and delay that by over 100 K. At 125 °C in r²SCAN+rVV10 the cycles don't settle, but swing, and their mean is given. Such swings need the model's uniform layer, and may not be real. Near or below the simulated amounts of C*, DFT's layers rebuild the face or react, so their saturation is unsure, and a real face may go on reacting.", "rev-vdW-DF2": 398.0, "r²SCAN+rVV10": 423.0, "optB88-vdW": 398.0, "RPBE": 448.0}], "agreement": {"all methods but RPBE": {"on_each_member's_sign": {"agree": 3, "disagree": 0}, "on_each_pair's_order": {"agree": 3, "disagree": 0}}, "all methods": {"on_each_member's_sign": {"agree": 3, "disagree": 0}, "on_each_pair's_order": {"agree": 3, "disagree": 0}}, "r²SCAN+rVV10 against rev-vdW-DF2": {"on_each_member's_sign": {"agree": 3, "disagree": 0}, "on_each_pair's_order": {"agree": 3, "disagree": 0}, "mean_difference": 33.3, "mean_absolute_difference_as_percent_of_the_mean_size": 6.9, "mean_absolute_difference_in_changes_between_members_as_percent_of_their_mean_size": 16.7}, "optB88-vdW against rev-vdW-DF2": {"on_each_member's_sign": {"agree": 2, "disagree": 0}, "on_each_pair's_order": {"agree": 1, "disagree": 0}, "mean_difference": -12.5, "mean_absolute_difference_as_percent_of_the_mean_size": 2.8}, "RPBE against rev-vdW-DF2": {"on_each_member's_sign": {"agree": 3, "disagree": 0}, "on_each_pair's_order": {"agree": 3, "disagree": 0}, "mean_difference": 58.3, "mean_absolute_difference_as_percent_of_the_mean_size": 12.1, "mean_absolute_difference_in_changes_between_members_as_percent_of_their_mean_size": 16.7}}}, {"quantity": "the lowest temperature at which one dose of the precursor by itself leaves a C atom a nm² in broken ligands, in K", "methods_and_checks": ["Our own mean-field simulations of thermal ALD on one face of the film, every 25 °C from 50 to 650 °C, with rate constants from plane-wave DFT: rev-vdW-DF2's structures and vibrations, and each functional's single points. Doses are 10 Pa of the precursor for 2 s and 100 Pa of each co-reactant for 10 s. optB88-vdW is close kin to rev-vdW-DF2, and RPBE has no dispersion, which can give a molecule a false barrier to landing. The model has only the film's own surface and buries free carbon only where a quantity says so, so it can miss the decomposition that ends a real window. It assumes that by-products never return, so that an uphill cycle can run, that a dose of Si or B limits itself, and that just one layer of a compound film can react in a cycle, and mixes freely. It also assumes that H and a co-reactant's own species don't crowd the precursor's, though in DFT's layers they do. Many windows rest on that, so a note gives rev-vdW-DF2's value with shared crowding where it differs. Each cycle has its own list of steps, whose choice can change a carbon-bearing precursor's growth hundreds of times, and decide whether there is any. A full layer can jam, since a step's products need their whole size in it, which can give a false lack of growth. Growth can be very sensitive to those sizes: making one residue 7% smaller cut one cycle's a hundredfold, and giving fragments that differ only in H their own sizes, in place of one, moved some onsets by over 200 K, in several functionals alike. Growth counts as the film's where it's near its composition, the precursor doesn't go on depositing with its residues, and no one foreign solid stays favoured, with over one atom a nm² of its foreign elements on the face, through all the doses (in unlimited growth, the precursor's) of the last cycle, or of most of the last ones where they swing. One usually is after some dose, so a real film may be impure. Growth doesn't count as self-limited where a longer dose of the precursor, or of a co-reactant with Al or Zn, was found to raise the deposit steeply, to several layers. All four functionals put every checked deposition from a halide, a carbonyl or RuO4 too far uphill, by about half of its enthalpy's mean size, so a lack of growth, or etching, may be false even where they agree. This model missed our pass mark against published processes (70% of each outcome right, and temperatures within 50 K, better than guessing their median and 75% in order). So did an earlier version, whose cases guided its changes. It ran at its own doses, on flat faces, and is fitted to no case, but wasn't built blind to any. Growth counted, self-limited or not, at any temperature that the paper tried, unless one foreign solid stayed favoured. The figures are rev-vdW-DF2's. Its new cases are too few for a pass. Of 6 processes that grew the metal, it grew it in 3, but all of those are just old cases with one more dose. In 6 that grew an oxide or a nitride, it grew no metal, but nothing else either. For 7 precursors, its temperatures of decomposition were a mean 219 K from the published ones (42% of the absolute temperature; +162 K with its sign), or 120 K (23%; +40 K) if their carbon can become graphite, against 85 K for guessing their median. Many of the published ones are only upper bounds, and one is disputed. On the old cases, which are no test of the changes, it grew the metal in 19 of the 24 that did (RPBE in 4, and rev-vdW-DF2 in 2 if every adsorbate crowds every other), and wrongly in 3 of the 11 that didn't. It was off by 78 K (16%; +58 K) in 18 lowest reported temperatures of growth, against 47 K for guessing, and by 267 K (50%; +255 K) in 8 of decomposition, or 126 K (24%; +37 K) with graphite, against 86 K. Temperatures outside 50 to 650 °C count as those ends, and without graphite 9 of the 15 precursors didn't decompose below 650 °C. Most of the processes that grew the metal burn the ligands of Ru, Rh or Ir, and none confirms the model's growth from a chloride, or of a silicide or an aluminide. The model also missed our pass mark on published processes for Co, Cu, Ni, Pt, W and four nitrides, with no silicide or aluminide among them. They were listed beforehand, but the model was then changed after runs on closely related cycles, and a few weren't calculated. In rev-vdW-DF2 it grew the metal in 13 of 15 that did (7 if every adsorbate crowds every other, and 4 in RPBE), though two of those were only a Cu precursor's own decomposition. The count stayed at 13 until more of nitrogen's steps were added, which made it 14, but that came after these results had been seen, so the gain is no test. It grew the metal in just 2 of 12 more that had been set aside as poorer tests. It grew a conducting nitride in 2 of 10 that did, and only from 450 °C. Of 28 that gave an oxide, another nitride or nothing, it wrongly grew the conductor in 11 (4 with that crowding), and nothing in 14. With O₂ or O₃ as the only co-reactant, all 12 processes of Co, Cu, Ni and W really gave oxides, but it gave the metal in 7. It was off by a mean 122 K (23% of the absolute temperature; +89 K with its sign) in 11 lowest reported temperatures of growth, most of all on the nitrides, against 79 K for guessing their median. In 11 temperatures of decomposition, many only bounds and none on Cu or Ni, it was off by 264 K (51%; +264 K), or 135 K (26%; +84 K) with graphite, against 66 K. Those figures count as 650 °C the 2 that didn't grow below that, and the 7 that didn't decompose (1 with graphite)."], "members": [{"member": "Rh(100)", "note": "Perhaps lower in rev-vdW-DF2, r²SCAN+rVV10, optB88-vdW and RPBE. The precursor's carbon has no sink in the model's main runs, so any that stays shuts the face, and limits the growth by assumption. A lack of deposition by the precursor alone, or a window's upper end, is therefore no sign that it's stable. In the other limit, if its carbon can also become graphite with no barrier, which may be too easy, the precursor alone first goes on depositing at 125 °C in rev-vdW-DF2. Only bare C atoms and chains become graphite, so any other fragments can jam the face, and delay that by over 100 K. Near or below the simulated amounts of C* and O*, DFT's layers rebuild the face or react, so their saturation is unsure, and a real face may go on reacting.", "rev-vdW-DF2": 323.0, "r²SCAN+rVV10": 323.0, "optB88-vdW": 323.0, "RPBE": 323.0}, {"member": "Rh(111)", "note": "Perhaps lower in rev-vdW-DF2, r²SCAN+rVV10, optB88-vdW and RPBE. The precursor's carbon has no sink in the model's main runs, so any that stays shuts the face, and limits the growth by assumption. A lack of deposition by the precursor alone, or a window's upper end, is therefore no sign that it's stable. In the other limit, if its carbon can also become graphite with no barrier, which may be too easy, the precursor alone first goes on depositing at 150 °C in rev-vdW-DF2. Only bare C atoms and chains become graphite, so any other fragments can jam the face, and delay that by over 100 K.", "rev-vdW-DF2": 323.0, "r²SCAN+rVV10": 323.0, "optB88-vdW": 323.0, "RPBE": 323.0}, {"member": "Rh(211)", "note": "Perhaps lower in rev-vdW-DF2, r²SCAN+rVV10, optB88-vdW and RPBE. In the model all sites are alike, and each fragment and top has the best place that was found, so on this face every site can act as the step's edge, and the terraces have no paths of their own. As the precursor lands, a ligand already lets go of much of its hold on the metal, so its binding includes that, and its first barriers aren't those of the whole molecule. Whether a search finds such a form is partly chance, and can make similar precursors' binding differ by over 2 eV. The precursor's carbon has no sink in the model's main runs, so any that stays shuts the face, and limits the growth by assumption. A lack of deposition by the precursor alone, or a window's upper end, is therefore no sign that it's stable. In the other limit, if its carbon can also become graphite with no barrier, which may be too easy, the precursor alone first goes on depositing at 125 °C in rev-vdW-DF2. Only bare C atoms and chains become graphite, so any other fragments can jam the face, and delay that by over 100 K. Near or below the simulated amounts of C*, DFT's layers rebuild the face or react, so their saturation is unsure, and a real face may go on reacting.", "rev-vdW-DF2": 323.0, "r²SCAN+rVV10": 323.0, "optB88-vdW": 323.0, "RPBE": 323.0}], "agreement": {"all methods but RPBE": {"on_each_member's_sign": {"agree": 3, "disagree": 0}, "on_each_pair's_order": {"agree": 0, "disagree": 0, "too_close_to_tell": 3}}, "all methods": {"on_each_member's_sign": {"agree": 3, "disagree": 0}, "on_each_pair's_order": {"agree": 0, "disagree": 0, "too_close_to_tell": 3}}, "r²SCAN+rVV10 against rev-vdW-DF2": {"on_each_member's_sign": {"agree": 3, "disagree": 0}, "on_each_pair's_order": {"agree": 0, "disagree": 0, "too_close_to_tell": 3}, "mean_difference": 0.0, "mean_absolute_difference_as_percent_of_the_mean_size": 0.0, "mean_absolute_difference_in_changes_between_members_as_percent_of_their_mean_size": null}, "optB88-vdW against rev-vdW-DF2": {"on_each_member's_sign": {"agree": 3, "disagree": 0}, "on_each_pair's_order": {"agree": 0, "disagree": 0, "too_close_to_tell": 3}, "mean_difference": 0.0, "mean_absolute_difference_as_percent_of_the_mean_size": 0.0, "mean_absolute_difference_in_changes_between_members_as_percent_of_their_mean_size": null}, "RPBE against rev-vdW-DF2": {"on_each_member's_sign": {"agree": 3, "disagree": 0}, "on_each_pair's_order": {"agree": 0, "disagree": 0, "too_close_to_tell": 3}, "mean_difference": 0.0, "mean_absolute_difference_as_percent_of_the_mean_size": 0.0, "mean_absolute_difference_in_changes_between_members_as_percent_of_their_mean_size": null}}}, {"quantity": "the lowest temperature at which the precursor by itself goes on depositing if its carbon can also become graphite with no barrier, in K", "methods_and_checks": ["Our own mean-field simulations of thermal ALD on one face of the film, every 25 °C from 50 to 650 °C, with rate constants from plane-wave DFT: rev-vdW-DF2's structures and vibrations, and each functional's single points. Doses are 10 Pa of the precursor for 2 s and 100 Pa of each co-reactant for 10 s. optB88-vdW is close kin to rev-vdW-DF2, and RPBE has no dispersion, which can give a molecule a false barrier to landing. The model has only the film's own surface and buries free carbon only where a quantity says so, so it can miss the decomposition that ends a real window. It assumes that by-products never return, so that an uphill cycle can run, that a dose of Si or B limits itself, and that just one layer of a compound film can react in a cycle, and mixes freely. It also assumes that H and a co-reactant's own species don't crowd the precursor's, though in DFT's layers they do. Many windows rest on that, so a note gives rev-vdW-DF2's value with shared crowding where it differs. Each cycle has its own list of steps, whose choice can change a carbon-bearing precursor's growth hundreds of times, and decide whether there is any. A full layer can jam, since a step's products need their whole size in it, which can give a false lack of growth. Growth can be very sensitive to those sizes: making one residue 7% smaller cut one cycle's a hundredfold, and giving fragments that differ only in H their own sizes, in place of one, moved some onsets by over 200 K, in several functionals alike. Growth counts as the film's where it's near its composition, the precursor doesn't go on depositing with its residues, and no one foreign solid stays favoured, with over one atom a nm² of its foreign elements on the face, through all the doses (in unlimited growth, the precursor's) of the last cycle, or of most of the last ones where they swing. One usually is after some dose, so a real film may be impure. Growth doesn't count as self-limited where a longer dose of the precursor, or of a co-reactant with Al or Zn, was found to raise the deposit steeply, to several layers. All four functionals put every checked deposition from a halide, a carbonyl or RuO4 too far uphill, by about half of its enthalpy's mean size, so a lack of growth, or etching, may be false even where they agree. This model missed our pass mark against published processes (70% of each outcome right, and temperatures within 50 K, better than guessing their median and 75% in order). So did an earlier version, whose cases guided its changes. It ran at its own doses, on flat faces, and is fitted to no case, but wasn't built blind to any. Growth counted, self-limited or not, at any temperature that the paper tried, unless one foreign solid stayed favoured. The figures are rev-vdW-DF2's. Its new cases are too few for a pass. Of 6 processes that grew the metal, it grew it in 3, but all of those are just old cases with one more dose. In 6 that grew an oxide or a nitride, it grew no metal, but nothing else either. For 7 precursors, its temperatures of decomposition were a mean 219 K from the published ones (42% of the absolute temperature; +162 K with its sign), or 120 K (23%; +40 K) if their carbon can become graphite, against 85 K for guessing their median. Many of the published ones are only upper bounds, and one is disputed. On the old cases, which are no test of the changes, it grew the metal in 19 of the 24 that did (RPBE in 4, and rev-vdW-DF2 in 2 if every adsorbate crowds every other), and wrongly in 3 of the 11 that didn't. It was off by 78 K (16%; +58 K) in 18 lowest reported temperatures of growth, against 47 K for guessing, and by 267 K (50%; +255 K) in 8 of decomposition, or 126 K (24%; +37 K) with graphite, against 86 K. Temperatures outside 50 to 650 °C count as those ends, and without graphite 9 of the 15 precursors didn't decompose below 650 °C. Most of the processes that grew the metal burn the ligands of Ru, Rh or Ir, and none confirms the model's growth from a chloride, or of a silicide or an aluminide. The model also missed our pass mark on published processes for Co, Cu, Ni, Pt, W and four nitrides, with no silicide or aluminide among them. They were listed beforehand, but the model was then changed after runs on closely related cycles, and a few weren't calculated. In rev-vdW-DF2 it grew the metal in 13 of 15 that did (7 if every adsorbate crowds every other, and 4 in RPBE), though two of those were only a Cu precursor's own decomposition. The count stayed at 13 until more of nitrogen's steps were added, which made it 14, but that came after these results had been seen, so the gain is no test. It grew the metal in just 2 of 12 more that had been set aside as poorer tests. It grew a conducting nitride in 2 of 10 that did, and only from 450 °C. Of 28 that gave an oxide, another nitride or nothing, it wrongly grew the conductor in 11 (4 with that crowding), and nothing in 14. With O₂ or O₃ as the only co-reactant, all 12 processes of Co, Cu, Ni and W really gave oxides, but it gave the metal in 7. It was off by a mean 122 K (23% of the absolute temperature; +89 K with its sign) in 11 lowest reported temperatures of growth, most of all on the nitrides, against 79 K for guessing their median. In 11 temperatures of decomposition, many only bounds and none on Cu or Ni, it was off by 264 K (51%; +264 K), or 135 K (26%; +84 K) with graphite, against 66 K. Those figures count as 650 °C the 2 that didn't grow below that, and the 7 that didn't decompose (1 with graphite)."], "members": [{"member": "Rh(100)", "note": "The precursor's carbon has no sink in the model's main runs, so any that stays shuts the face, and limits the growth by assumption. A lack of deposition by the precursor alone, or a window's upper end, is therefore no sign that it's stable. In the other limit, if its carbon can also become graphite with no barrier, which may be too easy, the precursor alone first goes on depositing at 125 °C in rev-vdW-DF2. Only bare C atoms and chains become graphite, so any other fragments can jam the face, and delay that by over 100 K. Near or below the simulated amounts of C* and O*, DFT's layers rebuild the face or react, so their saturation is unsure, and a real face may go on reacting.", "rev-vdW-DF2": 398.0, "r²SCAN+rVV10": 448.0, "optB88-vdW": 448.0, "RPBE": 398.0}, {"member": "Rh(111)", "note": "The precursor's carbon has no sink in the model's main runs, so any that stays shuts the face, and limits the growth by assumption. A lack of deposition by the precursor alone, or a window's upper end, is therefore no sign that it's stable. In the other limit, if its carbon can also become graphite with no barrier, which may be too easy, the precursor alone first goes on depositing at 150 °C in rev-vdW-DF2. Only bare C atoms and chains become graphite, so any other fragments can jam the face, and delay that by over 100 K.", "rev-vdW-DF2": 423.0, "r²SCAN+rVV10": 448.0, "optB88-vdW": 423.0, "RPBE": 423.0}, {"member": "Rh(211)", "note": "In the model all sites are alike, and each fragment and top has the best place that was found, so on this face every site can act as the step's edge, and the terraces have no paths of their own. As the precursor lands, a ligand already lets go of much of its hold on the metal, so its binding includes that, and its first barriers aren't those of the whole molecule. Whether a search finds such a form is partly chance, and can make similar precursors' binding differ by over 2 eV. The precursor's carbon has no sink in the model's main runs, so any that stays shuts the face, and limits the growth by assumption. A lack of deposition by the precursor alone, or a window's upper end, is therefore no sign that it's stable. In the other limit, if its carbon can also become graphite with no barrier, which may be too easy, the precursor alone first goes on depositing at 125 °C in rev-vdW-DF2. Only bare C atoms and chains become graphite, so any other fragments can jam the face, and delay that by over 100 K. Near or below the simulated amounts of C*, DFT's layers rebuild the face or react, so their saturation is unsure, and a real face may go on reacting.", "rev-vdW-DF2": 398.0, "r²SCAN+rVV10": 423.0, "optB88-vdW": 423.0, "RPBE": 398.0}], "agreement": {"all methods but RPBE": {"on_each_member's_sign": {"agree": 3, "disagree": 0}, "on_each_pair's_order": {"agree": 0, "disagree": 0, "too_close_to_tell": 3}}, "all methods": {"on_each_member's_sign": {"agree": 3, "disagree": 0}, "on_each_pair's_order": {"agree": 0, "disagree": 0, "too_close_to_tell": 3}}, "r²SCAN+rVV10 against rev-vdW-DF2": {"on_each_member's_sign": {"agree": 3, "disagree": 0}, "on_each_pair's_order": {"agree": 0, "disagree": 0, "too_close_to_tell": 3}, "mean_difference": 33.3, "mean_absolute_difference_as_percent_of_the_mean_size": 8.2, "mean_absolute_difference_in_changes_between_members_as_percent_of_their_mean_size": null}, "optB88-vdW against rev-vdW-DF2": {"on_each_member's_sign": {"agree": 3, "disagree": 0}, "on_each_pair's_order": {"agree": 0, "disagree": 0, "too_close_to_tell": 3}, "mean_absolute_difference_as_percent_of_the_mean_size": 6.2, "mean_absolute_difference_in_changes_between_members_as_percent_of_their_mean_size": null}, "RPBE against rev-vdW-DF2": {"on_each_member's_sign": {"agree": 3, "disagree": 0}, "on_each_pair's_order": {"agree": 0, "disagree": 0, "too_close_to_tell": 3}, "mean_difference": 0.0, "mean_absolute_difference_as_percent_of_the_mean_size": 0.0, "mean_absolute_difference_in_changes_between_members_as_percent_of_their_mean_size": null}}}, {"quantity": "the width of the film's window of self-limited growth up to 400 °C, in K (25 for each temperature in it)", "methods_and_checks": ["Our own mean-field simulations of thermal ALD on one face of the film, every 25 °C from 50 to 650 °C, with rate constants from plane-wave DFT: rev-vdW-DF2's structures and vibrations, and each functional's single points. Doses are 10 Pa of the precursor for 2 s and 100 Pa of each co-reactant for 10 s. optB88-vdW is close kin to rev-vdW-DF2, and RPBE has no dispersion, which can give a molecule a false barrier to landing. The model has only the film's own surface and buries free carbon only where a quantity says so, so it can miss the decomposition that ends a real window. It assumes that by-products never return, so that an uphill cycle can run, that a dose of Si or B limits itself, and that just one layer of a compound film can react in a cycle, and mixes freely. It also assumes that H and a co-reactant's own species don't crowd the precursor's, though in DFT's layers they do. Many windows rest on that, so a note gives rev-vdW-DF2's value with shared crowding where it differs. Each cycle has its own list of steps, whose choice can change a carbon-bearing precursor's growth hundreds of times, and decide whether there is any. A full layer can jam, since a step's products need their whole size in it, which can give a false lack of growth. Growth can be very sensitive to those sizes: making one residue 7% smaller cut one cycle's a hundredfold, and giving fragments that differ only in H their own sizes, in place of one, moved some onsets by over 200 K, in several functionals alike. Growth counts as the film's where it's near its composition, the precursor doesn't go on depositing with its residues, and no one foreign solid stays favoured, with over one atom a nm² of its foreign elements on the face, through all the doses (in unlimited growth, the precursor's) of the last cycle, or of most of the last ones where they swing. One usually is after some dose, so a real film may be impure. Growth doesn't count as self-limited where a longer dose of the precursor, or of a co-reactant with Al or Zn, was found to raise the deposit steeply, to several layers. All four functionals put every checked deposition from a halide, a carbonyl or RuO4 too far uphill, by about half of its enthalpy's mean size, so a lack of growth, or etching, may be false even where they agree. This model missed our pass mark against published processes (70% of each outcome right, and temperatures within 50 K, better than guessing their median and 75% in order). So did an earlier version, whose cases guided its changes. It ran at its own doses, on flat faces, and is fitted to no case, but wasn't built blind to any. Growth counted, self-limited or not, at any temperature that the paper tried, unless one foreign solid stayed favoured. The figures are rev-vdW-DF2's. Its new cases are too few for a pass. Of 6 processes that grew the metal, it grew it in 3, but all of those are just old cases with one more dose. In 6 that grew an oxide or a nitride, it grew no metal, but nothing else either. For 7 precursors, its temperatures of decomposition were a mean 219 K from the published ones (42% of the absolute temperature; +162 K with its sign), or 120 K (23%; +40 K) if their carbon can become graphite, against 85 K for guessing their median. Many of the published ones are only upper bounds, and one is disputed. On the old cases, which are no test of the changes, it grew the metal in 19 of the 24 that did (RPBE in 4, and rev-vdW-DF2 in 2 if every adsorbate crowds every other), and wrongly in 3 of the 11 that didn't. It was off by 78 K (16%; +58 K) in 18 lowest reported temperatures of growth, against 47 K for guessing, and by 267 K (50%; +255 K) in 8 of decomposition, or 126 K (24%; +37 K) with graphite, against 86 K. Temperatures outside 50 to 650 °C count as those ends, and without graphite 9 of the 15 precursors didn't decompose below 650 °C. Most of the processes that grew the metal burn the ligands of Ru, Rh or Ir, and none confirms the model's growth from a chloride, or of a silicide or an aluminide. The model also missed our pass mark on published processes for Co, Cu, Ni, Pt, W and four nitrides, with no silicide or aluminide among them. They were listed beforehand, but the model was then changed after runs on closely related cycles, and a few weren't calculated. In rev-vdW-DF2 it grew the metal in 13 of 15 that did (7 if every adsorbate crowds every other, and 4 in RPBE), though two of those were only a Cu precursor's own decomposition. The count stayed at 13 until more of nitrogen's steps were added, which made it 14, but that came after these results had been seen, so the gain is no test. It grew the metal in just 2 of 12 more that had been set aside as poorer tests. It grew a conducting nitride in 2 of 10 that did, and only from 450 °C. Of 28 that gave an oxide, another nitride or nothing, it wrongly grew the conductor in 11 (4 with that crowding), and nothing in 14. With O₂ or O₃ as the only co-reactant, all 12 processes of Co, Cu, Ni and W really gave oxides, but it gave the metal in 7. It was off by a mean 122 K (23% of the absolute temperature; +89 K with its sign) in 11 lowest reported temperatures of growth, most of all on the nitrides, against 79 K for guessing their median. In 11 temperatures of decomposition, many only bounds and none on Cu or Ni, it was off by 264 K (51%; +264 K), or 135 K (26%; +84 K) with graphite, against 66 K. Those figures count as 650 °C the 2 that didn't grow below that, and the 7 that didn't decompose (1 with graphite)."], "members": [{"member": "Rh(100)", "note": "With shared crowding, 0 K. The precursor's own deposition leaves 0 K of rev-vdW-DF2's window if its carbon can also become graphite with no barrier. At 325 °C rev-vdW-DF2 favours solid C after Rh(acac)(CO)2, by 0.77 eV an atom. The model keeps such atoms on top, for another dose to remove, so a real film may be less pure, or that solid. The precursor's carbon has no sink in the model's main runs, so any that stays shuts the face, and limits the growth by assumption. A lack of deposition by the precursor alone, or a window's upper end, is therefore no sign that it's stable. In the other limit, if its carbon can also become graphite with no barrier, which may be too easy, the precursor alone first goes on depositing at 125 °C in rev-vdW-DF2. Only bare C atoms and chains become graphite, so any other fragments can jam the face, and delay that by over 100 K. Near or below the simulated amounts of C* and O*, DFT's layers rebuild the face or react, so their saturation is unsure, and a real face may go on reacting.", "rev-vdW-DF2": 200.0, "r²SCAN+rVV10": 175.0, "optB88-vdW": 225.0, "RPBE": 150.0}, {"member": "Rh(111)", "note": "With shared crowding, 0 K. The precursor's own deposition leaves 0 K of rev-vdW-DF2's window if its carbon can also become graphite with no barrier. At 275 °C rev-vdW-DF2 favours solid C after Rh(acac)(CO)2, by 1.16 eV an atom. The model keeps such atoms on top, for another dose to remove, so a real film may be less pure, or that solid. The precursor's carbon has no sink in the model's main runs, so any that stays shuts the face, and limits the growth by assumption. A lack of deposition by the precursor alone, or a window's upper end, is therefore no sign that it's stable. In the other limit, if its carbon can also become graphite with no barrier, which may be too easy, the precursor alone first goes on depositing at 150 °C in rev-vdW-DF2. Only bare C atoms and chains become graphite, so any other fragments can jam the face, and delay that by over 100 K. ", "optB88-vdW": 0.0}, {"member": "Rh(211)", "note": "With shared crowding, 0 K. The precursor's own deposition leaves 0 K of rev-vdW-DF2's window if its carbon can also become graphite with no barrier. At 275 °C rev-vdW-DF2 favours solid C after Rh(acac)(CO)2, by 1.05 eV an atom. The model keeps such atoms on top, for another dose to remove, so a real film may be less pure, or that solid. In the model all sites are alike, and each fragment and top has the best place that was found, so on this face every site can act as the step's edge, and the terraces have no paths of their own. As the precursor lands, a ligand already lets go of much of its hold on the metal, so its binding includes that, and its first barriers aren't those of the whole molecule. Whether a search finds such a form is partly chance, and can make similar precursors' binding differ by over 2 eV. The precursor's carbon has no sink in the model's main runs, so any that stays shuts the face, and limits the growth by assumption. A lack of deposition by the precursor alone, or a window's upper end, is therefore no sign that it's stable. In the other limit, if its carbon can also become graphite with no barrier, which may be too easy, the precursor alone first goes on depositing at 125 °C in rev-vdW-DF2. Only bare C atoms and chains become graphite, so any other fragments can jam the face, and delay that by over 100 K. At 125 °C in r²SCAN+rVV10 the cycles don't settle, but swing, and their mean is given. Such swings need the model's uniform layer, and may not be real. Near or below the simulated amounts of C*, DFT's layers rebuild the face or react, so their saturation is unsure, and a real face may go on reacting.", "rev-vdW-DF2": 300.0, "r²SCAN+rVV10": 275.0, "optB88-vdW": 300.0, "RPBE": 250.0}]}]}